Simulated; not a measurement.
{"formula": "La3Ir4Sn4", "space_group": "I-43m", "property": "plasma frequency and Fermi velocity", "method": {"name": "r²SCAN", "program": "The DFT code and BoltzTraP2 26.3.1", "known_error": "In our tests on 28 metals, its plasma frequencies missed the measured ones by 13% in the median and were mostly too high, most of all in the magnets Fe and FeSn, at 1.7 and 2.6 times the measured."}, "notes": ["BoltzTraP2 interpolated the bands from 84 irreducible k-points. The sums over the Fermi surface are at 300 K, without spin–orbit coupling. The plasma frequency is Drude's, unscreened. All electrons are taken to have one mean free path λ, which isn't calculated. Correlations that make electrons heavier are left out.", "These are the figures of the magnetic order that is given, and can change much with that order."], "caution": "Some of these results are doubtful; see the notes after them.", "values": {"plasma_frequency_eV": 0.88, "rms_fermi_velocity_1e5_m_per_s": 2.36, "resistivity_times_mean_free_path_1e-16_ohm_m2": 160, "spin_polarisation_of_current_percent": 95}, "structure": {"cell": {"a": 8.071}, "sites": [["La", "6b", 0, 0.5, 0.5], ["Ir", "8c", 0.1235, 0.1235, 0.1235], ["Sn", "8c", 0.305, 0.305, 0.305]], "relaxed_in": "r²SCAN", "starting_structure": "a guess, made by putting other elements into a structure that a learned potential had relaxed, and scaling its cell"}, "ground_state": {"method": "r²SCAN", "program": "dft", "energy_above_hull_meV_per_atom": 137, "magnetic_order": "ferromagnetic", "kind_of_order_is_decided_in_this_method": false}, "notes_on_the_results": {"notes": ["The mean plasma frequency is 0.87 eV for the majority spin and 0.13 eV for the minority spin, which add in squares. In these sums the two spins have 0.12 and 0.01 states per eV and atom, with root-mean-square velocities of 2.43 and 1.30 × 10⁵ m/s. With one relaxation time, the current's spin polarisation is 95%, in favour of the majority spin.", "In this method it has few carriers, whose number rests on a slight overlap of the bands, so these figures are only rough.", "The remaining notes are on the crystal's structure and ground state.", "DFT often gives a metal weak moments that the real one lacks, so this one's may not be real.", "Spin–orbit coupling takes the ground state's density of states at the Fermi level from 0.16 to 0.22 per eV per atom."]}, "run_times": {"this_property": ["r²SCAN single point with band energies, 5 runs (11 atoms, 7×7×7 k-mesh, spin-polarised): from 16 s (bands at 20 k-points) to 90 s (bands at 320 k-points) on 16 vCPUs (AMD EPYC), summing to 4.0 min.", "BoltzTraP2, band interpolation and Boltzmann transport, 3 runs (11 atoms): from 3 s (12 bands, 20 irreducible k-points) to 5 s (11 bands, 84 irreducible k-points) on 4 vCPUs (AMD EPYC), summing to 12 s.", "Together these used 64 vCPU-minutes."]}}